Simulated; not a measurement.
{"series": "Core-level shifts of the host's atoms around native defects in monoclinic HfO₂", "what_changes": "the defect, its site and its charge", "about": "These values are gathered from the members' own records, and the series may have further members that aren't given here. A pair of members is compared in the methods that have both. The methods disagree on it if two put it in opposite orders, each by more than any stated margin, and it's otherwise too close to tell if one is within that margin. Signs are counted likewise. A percentage is null where the mean size is within the margin. Agreement between methods doesn't show that they're right.", "quantities": [{"quantity": "the Hf 4f shift of the defect's own Hf, or else of the one whose bonds it changes most, or if our count of bonds finds none, of the one within 5.5 Å that has the largest initial-state shift, against its own site in the perfect crystal (or, if it's on none, the mean of the sites), in eV", "methods_and_checks": ["Each is a ΔSCF shift in VASP, with a whole core hole, on r²SCAN's structure in a cell of 144 sites, and is positive for a higher binding energy. A small v is a vacancy. This method missed its lab check: r²SCAN's shifts of hosts' atoms were a mean 56% off those measured for the same bonds at surfaces, at interfaces and in films, mostly too large at charged defects and too small at neutral ones, and its shifts of guests were 89% off. That of Si–H in silicon had the wrong sign, and no metal's line was checked. In our tests on a few gas molecules, this PAW file for Hf, with its frozen core, made Hf 4f shifts from the HfO₂ molecule's line about 0.3 eV (19%) larger than all-electron ΔSCF's in PySCF."], "members": [{"member": "Hf_i(+2)", "note": "The Hf is part of the defect itself, on no site of Hf's own or sharing one, and has 7 O at 2.11 to 2.47 Å and 2 Hf at 2.55 to 2.78 Å.", "r²SCAN": -1.46, "HSE06": -1.65, "PBEsol": -1.21}, {"member": "Hf_i(+4)", "note": "The Hf is part of the defect itself, on no site of Hf's own or sharing one, and has 7 O at 1.97 to 2.43 Å and 1 Hf at 2.67 Å.", "r²SCAN": 0.65, "HSE06": 0.7, "PBEsol": 0.57}, {"member": "Hf_i(0)", "note": "The Hf is part of the defect itself, on no site of Hf's own or sharing one, and has 6 O at 2.11 to 2.73 Å and 3 Hf at 2.58 to 2.85 Å.", "r²SCAN": -3.2, "HSE06": -3.47, "PBEsol": -2.73}, {"member": "O_i(+2)", "note": "The Hf is on or near a site of its own, 2.3 Å from the nearest part of the defect, and has 8 O at 2.04 to 2.27 Å.", "r²SCAN": 0.75, "HSE06": 0.82, "PBEsol": 0.67}, {"member": "O_i(-2)", "note": "The Hf is on or near a site of its own, 2.1 Å from the nearest part of the defect, and has 8 O at 2.05 to 2.36 Å.", "r²SCAN": -0.64, "HSE06": -0.67, "PBEsol": -0.62}, {"member": "O_i(0)", "note": "The Hf is on or near a site of its own, 2.2 Å from the nearest part of the defect, and has 8 O at 2.07 to 2.29 Å. The site of O that holds O and O is of kind 2 of 2, which has 3 Hf at 2.04 to 2.14 Å in the perfect crystal.", "r²SCAN": 0.26, "HSE06": 0.28, "PBEsol": 0.23}, {"member": "O_i–O_i(+2)", "note": "The Hf is on or near a site of its own, 2.3 Å from the nearest part of the defect, and has 8 O at 2.05 to 2.29 Å.", "r²SCAN": 0.75, "HSE06": 0.83, "PBEsol": 0.67}, {"member": "O_i–O_i(-2)", "note": "The Hf is on or near a site of its own, 2.1 Å from the nearest part of the defect, and has 9 O at 2.06 to 2.74 Å.", "r²SCAN": -0.65, "HSE06": -0.67, "PBEsol": -0.64}, {"member": "v_Hf(-4)", "note": "The Hf is on or near a site of its own, 3.1 Å from the nearest part of the defect, and has 7 O at 1.93 to 2.41 Å. It was chosen for its initial-state shift.", "r²SCAN": -1.2, "HSE06": -1.23, "PBEsol": -1.16}, {"member": "v_Hf–v_O(-2)", "note": "The Hf is on or near a site of its own, 2.3 Å from the nearest part of the defect, and has 6 O at 1.92 to 2.25 Å. The empty site of O is of kind 2 of 2, which has 3 Hf at 2.04 to 2.14 Å in the perfect crystal.", "r²SCAN": -0.46, "HSE06": -0.45, "PBEsol": -0.43}, {"member": "v_O(+2)", "note": "The Hf is on or near a site of its own, 2.3 Å from the nearest part of the defect, and has 6 O at 2.02 to 2.19 Å. The empty site of O is of kind 2 of 2, which has 3 Hf at 2.04 to 2.14 Å in the perfect crystal.", "r²SCAN": 0.6, "HSE06": 0.64, "PBEsol": 0.6}, {"member": "v_O(0)", "note": "The Hf is on or near a site of its own, 2.1 Å from the nearest part of the defect, and has 6 O at 2.04 to 2.23 Å. The empty site of O is of kind 1 of 2, which has 4 Hf at 2.14 to 2.25 Å in the perfect crystal.", "r²SCAN": -0.7, "HSE06": -0.72, "PBEsol": -0.59}, {"member": "v_O–v_O(-2)", "note": "The Hf is on or near a site of its own, 2.0 Å from the nearest part of the defect, and has 5 O at 2.07 to 2.33 Å. The empty site of O is of kind 1 of 2, which has 4 Hf at 2.14 to 2.25 Å in the perfect crystal. The empty site of O is of kind 1 of 2, which has 4 Hf at 2.14 to 2.25 Å in the perfect crystal. In the search for starts, another spin was too close to this closed shell to tell which is lower.", "r²SCAN": -2.43, "HSE06": -2.56, "PBEsol": -2.13}, {"member": "v_O–v_O(0)", "note": "The Hf is on or near a site of its own, 2.2 Å from the nearest part of the defect, and has 5 O at 2.04 to 2.21 Å. The empty site of O is of kind 1 of 2, which has 4 Hf at 2.14 to 2.25 Å in the perfect crystal. The empty site of O is of kind 1 of 2, which has 4 Hf at 2.14 to 2.25 Å in the perfect crystal.", "r²SCAN": -1.01, "HSE06": -1.03, "PBEsol": -0.87}], "agreement": {"margin": 0.1, "all methods": {"on_each_member's_sign": {"agree": 14, "disagree": 0}, "on_each_pair's_order": {"agree": 81, "disagree": 0, "too_close_to_tell": 10}}, "HSE06 against r²SCAN": {"on_each_member's_sign": {"agree": 14, "disagree": 0}, "on_each_pair's_order": {"agree": 84, "disagree": 0, "too_close_to_tell": 7}, "mean_difference": -0.0314, "mean_absolute_difference_as_percent_of_the_mean_size": 6.6, "mean_absolute_difference_in_changes_between_members_as_percent_of_their_mean_size": 7.9}, "PBEsol against r²SCAN": {"on_each_member's_sign": {"agree": 14, "disagree": 0}, "on_each_pair's_order": {"agree": 81, "disagree": 0, "too_close_to_tell": 10}, "mean_difference": 0.0786, "mean_absolute_difference_as_percent_of_the_mean_size": 11.1, "mean_absolute_difference_in_changes_between_members_as_percent_of_their_mean_size": 12.9}}}, {"quantity": "the O 1s shift of any O that is bonded to H, or else of the defect's own O, or else of the one whose bonds it changes most, or if our count of bonds finds none, of the one within 5.5 Å that has the largest initial-state shift, against its own site in the perfect crystal (or, if it's on none, the mean of the sites), in eV", "methods_and_checks": ["Each is a ΔSCF shift in VASP, with a whole core hole, on r²SCAN's structure in a cell of 144 sites, and is positive for a higher binding energy. A small v is a vacancy. This method missed its lab check: r²SCAN's shifts of hosts' atoms were a mean 56% off those measured for the same bonds at surfaces, at interfaces and in films, mostly too large at charged defects and too small at neutral ones, and its shifts of guests were 89% off. That of Si–H in silicon had the wrong sign, and no metal's line was checked."], "members": [{"member": "Hf_i(+2)", "note": "The O is on or near a site of its own, 2.1 Å from the nearest part of the defect, and has 4 Hf at 2.11 to 2.22 Å.", "r²SCAN": 0.83, "HSE06": 0.85, "PBEsol": 0.85}, {"member": "Hf_i(+4)", "note": "The O is on or near a site of its own, 2.0 Å from the nearest part of the defect, and has 4 Hf at 1.97 to 2.26 Å.", "r²SCAN": 1.85, "HSE06": 1.94, "PBEsol": 1.78}, {"member": "Hf_i(0)", "note": "The O is on or near a site of its own, 2.1 Å from the nearest part of the defect, and has 4 Hf at 2.10 to 2.19 Å. Another O shifts the other way, by -0.41 eV in r²SCAN.", "r²SCAN": 0.42, "HSE06": 0.42, "PBEsol": 0.49}, {"member": "O_i(+2)", "note": "The O is part of the defect itself, on no site of O's own or sharing one, and has 2 O at 1.47 to 1.51 Å and 2 Hf at 2.27 to 2.60 Å. With the hole the lowest empty level lies only 0.07 eV in r²SCAN and 0.03 eV in PBEsol above the highest filled one, at this k-point, and the far atoms feel only part of the charge that they do of a hole in the perfect crystal (61% in r²SCAN and 55% in PBEsol). So some charge may have fallen towards that hole, or another final state may lie close by, and this shift is less sure.", "r²SCAN": 5.47, "HSE06": 6.03, "PBEsol": 5.17}, {"member": "O_i(-2)", "note": "The O is part of the defect itself, on no site of O's own or sharing one, and has 3 Hf at 2.07 to 2.17 Å and 5 O at 2.34 to 2.60 Å.", "r²SCAN": -1.52, "HSE06": -1.56, "PBEsol": -1.43}, {"member": "O_i(0)", "note": "The O is part of the defect itself, on no site of O's own or sharing one, and has 1 O at 1.49 Å and 3 Hf at 2.18 to 2.46 Å. The site of O that holds O and O is of kind 2 of 2, which has 3 Hf at 2.04 to 2.14 Å in the perfect crystal.", "r²SCAN": 2.15, "HSE06": 2.29, "PBEsol": 2.06}, {"member": "O_i–O_i(+2)", "note": "The O is part of the defect itself, on no site of O's own or sharing one, and has 2 O at 1.47 to 1.51 Å and 2 Hf at 2.29 to 2.54 Å. With the hole the lowest empty level lies only 0.04 eV in PBEsol above the highest filled one, at this k-point, and the far atoms feel only part of the charge that they do of a hole in the perfect crystal (69% in r²SCAN). So some charge may have fallen towards that hole, or another final state may lie close by, and this shift is less sure.", "r²SCAN": 5.17, "HSE06": 5.67, "PBEsol": 4.88}, {"member": "O_i–O_i(-2)", "note": "The O is part of the defect itself, on no site of O's own or sharing one, and has 1 O at 1.45 Å and 4 Hf at 2.08 to 2.74 Å. Another O shifts the other way, by -1.06 eV in r²SCAN.", "r²SCAN": 1.03, "HSE06": 1.09, "PBEsol": 1.04}, {"member": "v_Hf(-4)", "note": "The O is on or near a site of its own, 2.1 Å from the nearest part of the defect, and has 2 Hf at 1.93 to 1.99 Å.", "r²SCAN": -1.8, "HSE06": -1.86, "PBEsol": -1.74}, {"member": "v_Hf–v_O(-2)", "note": "The O is on or near a site of its own, 2.1 Å from the nearest part of the defect, and has 2 Hf at 1.93 to 2.00 Å. The empty site of O is of kind 2 of 2, which has 3 Hf at 2.04 to 2.14 Å in the perfect crystal.", "r²SCAN": -1.47, "HSE06": -1.52, "PBEsol": -1.42}, {"member": "v_O(+2)", "note": "The O is on or near a site of its own, 2.1 Å from the nearest part of the defect, and has 4 Hf at 2.08 to 2.40 Å. It was chosen for its initial-state shift. The empty site of O is of kind 2 of 2, which has 3 Hf at 2.04 to 2.14 Å in the perfect crystal.", "r²SCAN": 0.88, "HSE06": 0.9, "PBEsol": 0.82}, {"member": "v_O(0)", "note": "The O is on or near a site of its own, 2.5 Å from the nearest part of the defect, and has 4 Hf at 2.11 to 2.29 Å. It was chosen for its initial-state shift. The empty site of O is of kind 1 of 2, which has 4 Hf at 2.14 to 2.25 Å in the perfect crystal.", "r²SCAN": 0.07, "HSE06": 0.07, "PBEsol": 0.08}, {"member": "v_O–v_O(-2)", "note": "The O is on or near a site of its own, 4.0 Å from the nearest part of the defect, and has 3 Hf at 2.00 to 2.33 Å. It was chosen for its initial-state shift. The empty site of O is of kind 1 of 2, which has 4 Hf at 2.14 to 2.25 Å in the perfect crystal. The empty site of O is of kind 1 of 2, which has 4 Hf at 2.14 to 2.25 Å in the perfect crystal. In the search for starts, another spin was too close to this closed shell to tell which is lower.", "r²SCAN": -0.69, "HSE06": -0.72, "PBEsol": -0.65}, {"member": "v_O–v_O(0)", "note": "The O is on or near a site of its own, 2.5 Å from the nearest part of the defect, and has 4 Hf at 2.11 to 2.29 Å. It was chosen for its initial-state shift. The empty site of O is of kind 1 of 2, which has 4 Hf at 2.14 to 2.25 Å in the perfect crystal. The empty site of O is of kind 1 of 2, which has 4 Hf at 2.14 to 2.25 Å in the perfect crystal.", "r²SCAN": 0.06, "HSE06": 0.04, "PBEsol": 0.06}], "agreement": {"margin": 0.1, "all methods": {"on_each_member's_sign": {"agree": 12, "disagree": 0, "too_close_to_tell": 2}, "on_each_pair's_order": {"agree": 88, "disagree": 0, "too_close_to_tell": 3}}, "HSE06 against r²SCAN": {"on_each_member's_sign": {"agree": 12, "disagree": 0, "too_close_to_tell": 2}, "on_each_pair's_order": {"agree": 88, "disagree": 0, "too_close_to_tell": 3}, "mean_difference": 0.085, "mean_absolute_difference_as_percent_of_the_mean_size": 6.8, "mean_absolute_difference_in_changes_between_members_as_percent_of_their_mean_size": 7.5}, "PBEsol against r²SCAN": {"on_each_member's_sign": {"agree": 12, "disagree": 0, "too_close_to_tell": 2}, "on_each_pair's_order": {"agree": 88, "disagree": 0, "too_close_to_tell": 3}, "mean_difference": -0.0329, "mean_absolute_difference_as_percent_of_the_mean_size": 5.0, "mean_absolute_difference_in_changes_between_members_as_percent_of_their_mean_size": 5.2}}}]}